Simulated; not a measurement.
{"film": "amorphous In–Ga–Zn oxide (In:Ga:Zn = 1:4:1)", "defect": "an oxygen vacancy", "series": "Oxygen vacancies in amorphous In–Ga–Zn oxide (In:Ga:Zn = 1:4:1), from site to site", "method": "Plane-wave PAW DFT in our DFT code, at the one k-point (¼, ¼, ¼) and at the film's own fixed lattice. r²SCAN found the structures, with the middle of a smooth cutoff at 330 eV in the searches and then at 540 eV. HSE06, DD-PBE0 and HISS are single points at those structures, at 510 eV. DD-PBE0 has 1/ε∞ = 0.294 of exact exchange, by the film's calculated ε∞, and HISS is a double range-separated hybrid. An even number of electrons was relaxed without spin, and then tested for a lower magnetic state in r²SCAN, but in the hybrids only at saddles with a narrow gap. \"HSE06, relaxed\" is no single point, but has each structure converged again in HSE06. At each charge DFT relaxed starting structures about the site, and for a full shell that stayed there a learned potential proposed more. The lowest form at the site was taken, which needn't be the lowest in the cell. Where hops were searched, it then settled, step by step, into any lower minimum that it reaches with its electrons kept, either over less than 0.2 eV or, if that minimum is no hop away, by a way no higher than its lowest hop. Values are for the settled form unless they say otherwise. A vacancy lies at that O site of the perfect film which is left over when all O are matched to those by the least movement, so it can move while trapped electrons stay on some of the same metals. An ionised one often settles at another site, and its main level then includes that move. Annealing, which wasn't done, would let an ionised one find lower sites and the glass close up further about it, and so raise its levels. A hop moves an O or H by over 1.5 Å to another site, or changes what an H is bonded to. It keeps any trapped electrons at every minimum and saddle on its way, and in r²SCAN has a barrier back of at least 0.15 eV. Its barrier is r²SCAN's highest saddle over the start, with no zero-point energy or correction for images. Where it has several, those within 0.1 eV of that one were tested too, and some lower ones, as where its prefactor is large. Its rate adds the waiting time over any of them that lengthens the wait by a quarter or more in some method. An untested one may still be the slowest. A rate is along that one way, and counts no time in any minimum but the start. A hop's end may fall further. A single hop may be undone, so these aren't the activation energies of diffusion. Climbing-image nudged elastic bands (NEBs) ran towards the likeliest neighbouring minima. A saddle was sought at each hump, and any that converged was relaxed down both sides, until saddles, or NEBs with no hump, joined the two ends, or a few rounds had run. The lowest hops found are given, with each sort of end in turn. Rates are from harmonic transition-state theory with quantum modes and no thermal expansion, times Skodje and Truhlar's tunnelling factor for a parabolic barrier. A prefactor is one saddle's rate divided by exp(−barrier/kT), so it includes the zero-point energy, which the barrier leaves out. Every method's rate has r²SCAN's prefactor, in which any other mode within 15 cm⁻¹ of zero counts as 15. The modes are the whole cell's, at the lower cutoff. Structures and charges are r²SCAN's. In, Ga and Zn count as bonded to O within 2.65, 2.35 and 2.5 Å, and to H within 2.45, 2.2 and 2.25. A bond to O is broken or made if it passes that by 0.15 Å on both sides. Coordinates are in Å from the O, the vacant site, the H or the middle of two H.", "film's_making": "The film is modelled by 8 cubic, periodic and stoichiometric cells of 174 atoms, with no surface and no hydrogen of their own. A learned potential cooled each from a melt, at 10 K/ps from 1,900 to 700 K, at no pressure. r²SCAN relaxed the cells to zero pressure, though a cube keeps a shear stress of about 1 GPa, and aged them: it put a vacancy (neutral, and +2) or a proton at each O, or a hydride beside each metal atom, relaxed, undid that and relaxed again, and kept any form that was over 0.04 eV lower with no O–O or metal–metal bond. A wider search can still find lower ones. A sputtered or ALD film isn't made so, and its structure may differ.", "known_errors": "At 34 sites r²SCAN's search was repeated with twice the effort and another seed. Of their 50 lowest barriers, 37 stayed within 0.05 eV. The rest moved by a median of 24%, and three several-fold, mostly as the defect began in another form. At the full cutoff and with opposite finite differences, 12 hops' r²SCAN prefactors moved by 0.08 of a decade (root mean square; 20%), but the harmonic approximation itself wasn't tested. Converged again in cells eight times as large, in r²SCAN at the lower cutoff, 61 barriers moved by 0.10 eV (root mean square; 12% of their mean), and most where the defect rearranges the film widely. Nine more had saddles whose filled level lay over r²SCAN's conduction edge or within 0.3 eV of it, and at least four of those ionised. Even with their electrons kept at the defect, the nine fell by 25% on average (17% in HSE06 at those structures), and two by over 75%. At the same structures, 31 r²SCAN barriers differed in VASP by 0.05 eV (root mean square; 6%). Against the RPA at the same structures, 36 barriers of defects with H were on average 12% lower in r²SCAN, and 7 to 8% in HSE06 and DD-PBE0, while HISS's scattered by 12%. For 24 of bare vacancies, the root mean square difference was 5% in HSE06 and DD-PBE0, 10% in r²SCAN and 14% in HISS. ", "lab_check": "We found no measured barrier or rate that is known to be this defect's, so these values are unchecked. Models of films' anneals and transistors' drift that were built on like calculations have missed their tests against measurements.", "cell": {"atoms": "In12 Ga48 Zn12 O102", "side_Å": 12.82, "film's_density_g/cm³": 5.53}, "site": "cell 2, site 112 (Ga3), an O that was chosen at random, apart from its cell's others", "charges": [{"charge": "+2", "start": {"vacant_O_site_in_the_perfect_film,_which_isn't_the_chosen_one": {"its_metals_(and_how_many_O_each_has)": "Ga at 1.90 Å (6 O), Ga at 2.00 Å (6 O), In at 2.14 Å (5 O)", "Bader_charge_e": -1.33, "electron's_potential_energy_over_the_mean_at_O_eV": 0.46}}, "search": "21 relaxations at neighbouring places, 26 NEBs and 28 saddles", "hops": [{"hop": "the vacancy moves", "saddles_on_the_way": 2, "film's_change": {"furthest_move": "O by 2.41 Å", "move_over_0.5_Å": "2 O, 2 In, 1 Zn and 2 Ga", "bonds_broken": "3 In–O, 3 Ga–O and 1 Zn–O", "bonds_made": "3 In–O, 1 Ga–O and 1 Zn–O"}, "saddle": {"its_unstable_mode_moves_most": "O", "moving_O's_metals": "Ga at 1.78 Å (4 O), Ga at 1.83 Å (5 O)", "atoms_within_3.5_Å_of_the_moving_O_xyz": "O 0.00 0.00 0.00; Ga 1.69 0.43 -0.37; Ga -1.09 -0.32 1.44; O -1.91 -1.69 0.04; O -0.68 -0.59 -2.41; Ga -0.73 -2.13 -1.37; Ga -1.94 0.54 -1.72; O -0.06 1.01 2.52; O 2.63 1.00 1.12; O 2.63 -0.89 -1.29; O 1.91 2.16 -1.07; O -1.24 2.19 -1.89; O -0.95 -1.79 2.61; O 0.34 -3.31 -0.32; Ga 1.76 0.81 2.78; Ga 0.35 3.02 -1.62", "imaginary_wavenumber_cm⁻¹": 106}, "end": {"metals_about_the_emptied_site": "Ga4"}, "end_over_the_start_eV": {"r²SCAN": 0.18, "HSE06": 0.22, "DD-PBE0": 0.24, "HISS": 0.26, "HSE06, relaxed": 0.22}, "barrier_eV": {"r²SCAN": 0.56, "HSE06": 0.55, "DD-PBE0": 0.56, "HISS": 0.57, "HSE06, relaxed": 0.55}, "barrier's_range_across_methods": {"eV": 0.02, "percent_of_their_mean": 3}, "zero-point_change_eV": 0.0, "rates": {"100 °C": {"prefactor_THz": 2.1, "log10_of_the_rate_per_second": {"r²SCAN": 4.8, "HSE06": 4.9, "DD-PBE0": 4.7, "HISS": 4.7, "HSE06, relaxed": 4.9}, "range_in_decades": 0.2}, "250 °C": {"prefactor_THz": 2.2, "log10_of_the_rate_per_second": {"r²SCAN": 7.0, "HSE06": 7.0, "DD-PBE0": 6.9, "HISS": 6.9, "HSE06, relaxed": 7.0}, "range_in_decades": 0.2}, "400 °C": {"prefactor_THz": 2.2, "log10_of_the_rate_per_second": {"r²SCAN": 8.2, "HSE06": 8.2, "DD-PBE0": 8.1, "HISS": 8.1, "HSE06, relaxed": 8.2}, "range_in_decades": 0.1}}}, {"hop": "the vacancy moves", "saddles_on_the_way": 1, "film's_change": {"furthest_move": "O by 2.34 Å", "move_over_0.5_Å": "2 O and 1 Ga", "bonds_broken": "2 Ga–O", "bonds_made": "4 Ga–O"}, "saddle": {"its_unstable_mode_moves_most": "O", "moving_O's_metals": "Ga at 1.82 Å (5 O), Ga at 1.83 Å (4 O), Ga at 1.96 Å (5 O)", "atoms_within_3.5_Å_of_the_moving_O_xyz": "O 0.00 0.00 0.00; Ga -1.53 -0.13 -0.98; Ga 1.65 0.76 0.21; Ga 0.15 -1.72 0.93; O 1.95 -0.90 1.01; O -1.74 -1.61 0.53; O -0.86 1.26 -2.24; O -0.15 2.75 0.11; Ga -1.05 1.97 1.65; O 2.14 1.13 -1.55; O -2.87 0.72 -0.06; O 0.44 1.44 2.63; Ga 1.04 0.63 -3.05; O -1.91 -1.44 -2.27; O -0.10 -1.66 2.86; O -2.11 0.77 2.59; Ga -1.15 2.98 -1.40", "imaginary_wavenumber_cm⁻¹": 101}, "end": {"metals_about_the_emptied_site": "Ga2Zn"}, "end_over_the_start_eV": {"r²SCAN": -0.17, "HSE06": -0.17, "DD-PBE0": -0.16, "HISS": -0.09, "HSE06, relaxed": -0.18}, "barrier_eV": {"r²SCAN": 0.61, "HSE06": 0.59, "DD-PBE0": 0.62, "HISS": 0.7, "HSE06, relaxed": 0.59}, "barrier's_range_across_methods": {"eV": 0.11, "percent_of_their_mean": 17}, "zero-point_change_eV": -0.02, "rates": {"100 °C": {"prefactor_THz": 2.1, "log10_of_the_rate_per_second": {"r²SCAN": 4.1, "HSE06": 4.3, "DD-PBE0": 4.0, "HISS": 2.9, "HSE06, relaxed": 4.3}, "range_in_decades": 1.5}, "250 °C": {"prefactor_THz": 1.9, "log10_of_the_rate_per_second": {"r²SCAN": 6.4, "HSE06": 6.6, "DD-PBE0": 6.3, "HISS": 5.5, "HSE06, relaxed": 6.6}, "range_in_decades": 1.0}, "400 °C": {"prefactor_THz": 1.8, "log10_of_the_rate_per_second": {"r²SCAN": 7.7, "HSE06": 7.8, "DD-PBE0": 7.7, "HISS": 7.0, "HSE06, relaxed": 7.8}, "range_in_decades": 0.8}}}, {"hop": "the vacancy moves", "saddles_on_the_way": 1, "film's_change": {"furthest_move": "O by 1.98 Å", "move_over_0.5_Å": "5 O, 2 In and 1 Zn", "bonds_broken": "4 In–O, 1 Ga–O and 1 Zn–O", "bonds_made": "3 In–O and 1 Zn–O"}, "saddle": {"its_unstable_mode_moves_most": "O", "moving_O's_metals": "Ga at 1.84 Å (4 O), Ga at 1.86 Å (5 O), In at 2.64 Å (6 O)", "atoms_within_3.5_Å_of_the_moving_O_xyz": "O 0.00 0.00 0.00; Ga 0.91 -0.42 1.54; Ga -0.86 1.62 -0.30; In -2.51 -0.77 -0.24; O -1.67 0.61 -1.97; O -0.06 -1.62 -2.22; O 1.07 -2.21 1.26; O 0.06 2.61 1.05; O -2.45 1.29 0.57; In 1.85 -0.86 -2.01; O 2.27 0.84 1.57; Ga 1.90 2.53 0.90; O 0.25 -0.05 3.35; O -0.40 3.00 -1.53; O 3.01 -1.62 -0.50; Ga -0.89 -0.37 -3.36", "imaginary_wavenumber_cm⁻¹": 130}, "end": {"metals_about_the_emptied_site": "InGa2"}, "end_over_the_start_eV": {"r²SCAN": 0.37, "HSE06": 0.43, "DD-PBE0": 0.46, "HISS": 0.55, "HSE06, relaxed": 0.43}, "barrier_eV": {"r²SCAN": 0.85, "HSE06": 0.94, "DD-PBE0": 0.98, "HISS": 1.06, "HSE06, relaxed": 0.93}, "barrier's_range_across_methods": {"eV": 0.21, "percent_of_their_mean": 23}, "zero-point_change_eV": -0.04, "rates": {"100 °C": {"prefactor_THz": 33.0, "log10_of_the_rate_per_second": {"r²SCAN": 2.0, "HSE06": 0.8, "DD-PBE0": 0.3, "HISS": -0.9, "HSE06, relaxed": 0.9}, "range_in_decades": 2.9}, "250 °C": {"prefactor_THz": 29.0, "log10_of_the_rate_per_second": {"r²SCAN": 5.3, "HSE06": 4.4, "DD-PBE0": 4.0, "HISS": 3.2, "HSE06, relaxed": 4.5}, "range_in_decades": 2.1}, "400 °C": {"prefactor_THz": 28.0, "log10_of_the_rate_per_second": {"r²SCAN": 7.1, "HSE06": 6.4, "DD-PBE0": 6.1, "HISS": 5.5, "HSE06, relaxed": 6.4}, "range_in_decades": 1.6}}}]}, {"charge": "0", "start": {"vacant_O_site_in_the_perfect_film": {"its_metals_(and_how_many_O_each_has)": "Ga at 1.83 Å (4 O), Ga at 1.87 Å (5 O), Ga at 1.97 Å (6 O)", "Bader_charge_e": -1.33, "electron's_potential_energy_over_the_mean_at_O_eV": -0.14}, "trapped_electrons": {"of_the_highest_filled_level": "Ga with 4 O has 25% (and gains 0.75 e), Ga with 4 O has 15% (and gains 0.43 e)", "closest_of_those_metals": "Ga–Ga at 2.96 Å, against 3.49 in the perfect film"}}, "search": "14 relaxations at neighbouring places, 12 NEBs and 14 saddles", "ionising": "It can give electrons to the conduction band. In r²SCAN the lowest such way found has its top 0.47 eV over the start. That is only an upper bound, and has no rate, since the band lies well over its true edge at this k-point. That way is lower than any hop that was found at this charge, so in r²SCAN it would probably ionise first.", "hops": [{"hop": "the vacancy moves", "saddles_on_the_way": 3, "at_the_highest": "a rearrangement on the way", "film's_change": {"furthest_move": "O by 3.60 Å", "move_over_0.5_Å": "1 O and 2 Ga", "bonds_broken": "2 Ga–O and 3 Zn–O", "bonds_made": "3 Ga–O"}, "saddle": {"its_unstable_mode_moves_most": "O", "moving_O's_metals": "Ga at 1.91 Å (5 O), Ga at 1.96 Å (3 O), Ga at 2.07 Å (5 O)", "atoms_within_3.5_Å_of_the_moving_O_xyz": "O 0.00 0.00 0.00; Ga 1.88 -0.14 0.30; Ga -0.34 1.89 0.42; Ga -1.66 -0.10 -1.23; Ga -1.56 0.26 1.82; O 1.49 1.82 0.89; O -2.37 -1.05 0.23; O -0.69 -1.45 -2.14; O 2.16 -0.54 -1.51; O -1.44 1.70 -1.78; Ga 1.11 -1.83 -2.29; O 2.25 -2.13 0.86; In -1.54 -2.85 -0.81; O 1.66 -0.35 2.91; O -1.35 -1.34 2.82", "imaginary_wavenumber_cm⁻¹": 98}, "end": {"trapped_electrons": {"of_the_highest_filled_level": "Ga with 3 O has 24% (and gains 0.93 e), Zn with 3 O has 14% (and gains 0.29 e)", "closest_of_those_metals": "Ga–Zn at 2.61 Å, against 3.42 in the perfect film"}, "metals_about_the_emptied_site": "GaZn3"}, "end_over_the_start_eV": {"r²SCAN": 0.38, "HSE06": 0.42, "DD-PBE0": 0.44, "HISS": 0.44, "HSE06, relaxed": 0.42}, "barrier_eV": {"r²SCAN": 1.97, "HSE06": 1.97, "DD-PBE0": 1.98, "HISS": 2.0, "HSE06, relaxed": 1.97}, "barrier's_range_across_methods": {"eV": 0.03, "percent_of_their_mean": 2}, "zero-point_change_eV": 0.01, "rates": {"100 °C": {"prefactor_THz": 2.3, "log10_of_the_rate_per_second": {"r²SCAN": -14.2, "HSE06": -14.2, "DD-PBE0": -14.4, "HISS": -14.7, "HSE06, relaxed": -14.2}, "range_in_decades": 0.5}, "250 °C": {"prefactor_THz": 2.6, "log10_of_the_rate_per_second": {"r²SCAN": -6.6, "HSE06": -6.5, "DD-PBE0": -6.7, "HISS": -6.9, "HSE06, relaxed": -6.6}, "range_in_decades": 0.3}, "400 °C": {"prefactor_THz": 2.7, "log10_of_the_rate_per_second": {"r²SCAN": -2.3, "HSE06": -2.3, "DD-PBE0": -2.4, "HISS": -2.6, "HSE06, relaxed": -2.3}, "range_in_decades": 0.3}}}], "notes": ["Its first way out only rearranged the O about it, while its electrons stayed on the same two metals. The search went on past such minima, and counted them as its own site."]}], "note_on_the_runs": "A run of rough relaxations has up to four, with the time of all and the steps of the longest.", "run_times": ["rough r²SCAN relaxations of a search, in our DFT code, 8 runs (173 atoms): 49 to 334 s each on 8 vCPUs (AMD EPYC).", "rough r²SCAN bands, with their saddles and descents, in our DFT code, 36 runs (173 atoms): 193 to 2,347 s each on 8 vCPUs (AMD EPYC, Intel Xeon).", "rough r²SCAN relaxations of a search, in our DFT code, 4 runs (173 atoms): 116 to 848 s each on 4 vCPUs (AMD EPYC).", "r²SCAN saddle search and single point, in our DFT code, 5 runs (173 atoms): 194 to 1,391 s each on 8 vCPUs (AMD EPYC, Intel Xeon).", "single points in HSE06, DD-PBE0, HISS, with the search for lower states, in our DFT code, 8 runs (173 atoms): 40 to 143 s each on one H100.", "HSE06 saddle search and single point, in our DFT code, 4 runs (173 atoms): 28 to 36 s each on one H100.", "r²SCAN relaxation and single point, in our DFT code, 4 runs (173 atoms): 162 to 212 s each on 8 vCPUs (AMD EPYC).", "HSE06 relaxation and single point, in our DFT code, 4 runs (173 atoms): 22 to 26 s each on one H100.", "the whole cell's rough r²SCAN force constants, by finite differences, in our DFT code, 6 runs (173 atoms): 187 to 247 s each on one H100.", "rough r²SCAN bands, with their saddles and descents, in our DFT code, 2 runs (173 atoms): 44 to 47 s each on one H100."]}